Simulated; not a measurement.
{"subject": "a clean grain boundary", "material": "IrAl (CsCl type)", "boundary": "Σ3 (22-1)/(001)[1-10] asymmetric tilt boundary", "method": "Plane-wave PAW DFT in our DFT code, at 0 K, without vibrations or spin–orbit coupling. The cell is a periodic bicrystal of 116 atoms, with two equivalent boundaries about 15 Å apart. r²SCAN relaxed its atoms (to 0.01 eV/Å, from a shaken start in place of the program's test for saddles) and its third vector, with the other two held at r²SCAN's bulk lattice. The boundary's energy is the bicrystal's excess over the perfect crystal, on the same k-points in the plane. The work of separation is the energy to part one boundary into two faces in the same repeat, so it has no plastic work and no larger reconstruction. The faces are as the cut leaves them, and may keep part of the boundary. r²SCAN relaxed the faces on a coarser mesh, and their energy is on the bicrystal's. The values in PBEsol and RPBE are single points on r²SCAN's structures, scaled evenly to each method's own bulk volume. The bicrystal's mesh has 60 k-points, a Gaussian smearing of 0.15 eV is extrapolated to none, and the smooth cutoff's middle is 570 eV in r²SCAN, 450 eV in PBEsol and 450 eV in RPBE. The search for lower electronic states was on for these energies.", "search": "Potentials only proposed the structures. 2,049 trials, many with annealing, varied the grains' slide and the boundary's number of atoms, in repeats of up to 2 coincidence cells, at the crystal's own composition. Most ran on the learned potential NEP89, and the learned potential PET-MAD ranked the best. The first two searches, which were independent, ended on the same energy. r²SCAN relaxed 6 candidates, and this is the lowest that ended soundly, or the simplest within 0.003 J/m² plus 0.7% of it. The cut is the weakest that the potential found among 80 flat and wavy ones, with the two weakest compared in r²SCAN.", "lab_check": "Our energies of conducting compounds' boundaries have no lab check, as we found no usable measurement.", "our_tests": "These are of samples from all our crystals. Of 62 boundaries searched again, about three times as long and from other seeds, 4 fell by 3 to 5% in energy and no other by over 1%. In 30, grains 1.7 times as thick changed the energy by 1.3% on average (at most 6.5%), and the excess volume by 0.03 Å (10% of its mean). Relaxing 13 again, with no symmetry and the program's own tolerances and test for saddles, left 12 within 0.5%, while one grain of the other transformed. On six, VASP's r²SCAN was within 3% of our DFT code's in the work of separation, and in the energy within 4%, or 0.003 J/m² for a twin of 0.02.", "doubts": ["Its work of separation is an upper bound, as a larger repeat or a further search may find a weaker cut."], "geometry": {"disorientation_deg": 60.0, "lower_grain's_directions": {"x": "[1-10]", "y": "[-1-1-4]"}, "r²SCAN_lattice_constants_A": [2.994, 2.994, 2.994], "in_series": ["the misorientation of the (111) twin, on other planes through [1-10], at 54.7° (the plane's inclination to (111))"]}, "boundary_energy_J_m2": {"r²SCAN": 1.047, "PBEsol": 1.038, "RPBE": 0.891}, "work_of_separation_J_m2": {"r²SCAN": 3.9, "PBEsol": 4.08, "RPBE": 3.25}, "agreement": "The methods agree on the sign of the boundary's energy, and span 15% of r²SCAN's value. The methods agree on the sign of the work of separation, and span 21% of r²SCAN's value.", "r²SCAN_form": {"about": "A bond joins unlike atoms within 3.24 Å, so any between like atoms go uncounted. An atom is disturbed if its nearest shells, of twelve or more atoms, lie, as a root mean square, over a tenth of the shortest bond from their places in either grain. A hole's radius is the distance from its middle to the nearest nucleus. Counts are for one boundary.", "excess_volume_A3_per_A2": 0.41, "repeat_in_coincidence_cells": 2, "repeat's_area_A2": 53.8, "the_boundary's_plane_is": "no mirror or glide plane", "disturbed_atoms_per_nm2": 42.8, "net_bonds_missing_per_nm2": 18.6, "bonds_cut_in_separation_per_nm2": 26.0, "shortest_distances_A": {"bicrystal": {"Al–Al": 2.65, "Al–Ir": 2.46, "Ir–Ir": 2.72}, "bulk": {"Al–Al": 2.99, "Al–Ir": 2.59, "Ir–Ir": 2.99}}, "roomiest_hole's_radius_A": {"bicrystal": 2.11, "bulk": 1.67}}, "r²SCAN_sites": {"about": "The 12 most disturbed of the boundary's unlike sites, and then the bulk's.", "columns": ["element", "height_over_the_boundary_A", "in_each_repeat", "bonds", "shortest_bond_A", "mean_bond_A", "voronoi_volume_A3", "bader_charge_e"], "rows": [["Al", 0.26, 1, 7, 2.52, 2.6, 14.4, 2.24], ["Al", 0.27, 1, 7, 2.5, 2.58, 14.2, 2.25], ["Ir", -1.17, 1, 8, 2.49, 2.59, 13.9, -3.24], ["Al", -0.52, 1, 7, 2.5, 2.69, 15.7, 2.17], ["Al", 0.22, 1, 7, 2.49, 2.67, 15.2, 2.19], ["Ir", -0.28, 1, 6, 2.46, 2.67, 15.1, -1.61], ["Ir", -1.24, 1, 7, 2.49, 2.54, 13.6, -2.85], ["Al", 0.19, 1, 6, 2.57, 2.74, 15.5, 2.06], ["Ir", 1.87, 1, 6, 2.49, 2.54, 14.5, -1.98], ["Ir", 1.75, 1, 7, 2.51, 2.57, 14.0, -2.43], ["Al", -1.62, 1, 6, 2.54, 2.61, 14.5, 2.17], ["Ir", 1.79, 1, 7, 2.49, 2.55, 13.6, -2.46], ["Ir", "bulk", null, 8, 2.59, 2.59, 13.4, -2.33], ["Al", "bulk", null, 8, 2.59, 2.59, 13.4, 2.33]]}, "r²SCAN_other_forms": [{"repeat_in_coincidence_cells": 2, "boundary_energy_J_m2": 1.048, "excess_volume_A3_per_A2": 0.39}, {"repeat_in_coincidence_cells": 2, "boundary_energy_J_m2": 1.074, "excess_volume_A3_per_A2": 0.42}], "r²SCAN_structure": {"about": "The relaxed bicrystal, in Cartesian Å. One boundary lies at z = 14.88, and the other at about 1.", "cell": [[8.467, 0.0, 0.0], [2.117, 6.35, 0.0], [4.055, 0.396, 29.755]], "atoms": ["Al 5.43 0.93 0.34", "Al 1.03 0.98 0.35", "Al 5.41 4.90 0.39", "Al 3.38 2.96 0.42", "Ir 7.40 2.57 0.89", "Al 9.46 4.09 1.13", "Ir 3.22 5.21 1.78", "Ir 7.38 5.29 1.85", "Al 7.43 0.37 2.19", "Al 3.17 0.45 2.23", "Ir 5.27 1.79 2.78", "Ir 1.07 1.80 2.78", "Al 3.19 3.17 3.21", "Al 7.38 3.19 3.27", "Ir 9.54 4.60 3.78", "Ir 5.29 4.60 3.80", "Al 3.18 6.01 4.22", "Al 7.41 6.03 4.24", "Ir 3.17 1.08 4.77", "Ir 7.41 1.06 4.79", "Al 5.29 2.48 5.24", "Al 9.52 2.48 5.24", "Ir 7.42 3.89 5.77", "Ir 3.17 3.89 5.77", "Al 5.29 5.29 6.22", "Al 9.53 5.30 6.24", "Ir 5.28 0.36 6.75", "Ir 1.07 0.35 6.76", "Al 3.18 1.77 7.24", "Al 7.41 1.76 7.25", "Ir 5.29 3.18 7.74", "Ir 9.53 3.18 7.74", "Al 3.18 4.59 8.24", "Al 7.41 4.58 8.24", "Ir 9.52 6.00 8.73", "Ir 5.30 5.99 8.73", "Al 9.52 1.05 9.25", "Al 5.29 1.06 9.26", "Ir 3.17 2.46 9.72", "Ir 7.41 2.46 9.72", "Al 9.53 3.87 10.24", "Al 5.29 3.87 10.25", "Ir 11.64 5.29 10.70", "Ir 7.42 5.27 10.72", "Al 3.17 0.32 11.25", "Al 7.41 0.34 11.27", "Ir 5.30 1.75 11.69", "Ir 9.51 1.75 11.71", "Al 3.20 3.16 12.22", "Al 7.39 3.18 12.28", "Ir 9.51 4.55 12.70", "Ir 5.32 4.56 12.71", "Al 7.41 5.90 13.25", "Al 11.62 5.98 13.30", "Ir 3.20 1.06 13.64", "Ir 7.37 1.14 13.71", "Al 9.59 2.26 14.36", "Ir 11.65 3.78 14.60", "Al 7.20 3.39 15.06", "Al 5.18 1.45 15.10", "Al 9.56 5.38 15.14", "Al 5.15 5.42 15.15", "Ir 7.33 5.47 16.56", "Ir 3.08 1.24 16.61", "Ir 7.31 1.21 16.61", "Ir 9.45 3.33 16.62", "Ir 5.16 3.39 16.66", "Ir 11.56 5.44 16.75", "Al 9.43 1.24 18.05", "Al 5.20 1.24 18.05", "Al 7.33 3.36 18.05", "Al 9.42 5.48 18.09", "Al 11.53 3.35 18.10", "Al 5.23 5.52 18.10", "Ir 7.31 1.26 19.61", "Ir 3.09 1.26 19.63", "Ir 5.21 3.38 19.63", "Ir 7.32 5.49 19.64", "Ir 9.43 3.37 19.64", "Ir 11.55 5.50 19.66", "Al 5.20 1.26 21.10", "Al 9.43 1.25 21.11", "Al 11.55 3.38 21.11", "Al 7.32 3.37 21.11", "Al 9.44 5.49 21.11", "Al 5.20 5.49 21.11", "Ir 11.56 1.26 22.61", "Ir 7.32 1.26 22.61", "Ir 5.21 3.37 22.62", "Ir 9.43 3.37 22.62", "Ir 7.32 5.49 22.63", "Ir 11.55 5.49 22.64", "Al 9.44 1.26 24.13", "Al 5.20 1.26 24.13", "Al 7.32 3.38 24.13", "Al 5.21 5.49 24.13", "Al 11.55 3.37 24.13", "Al 9.43 5.49 24.14", "Ir 11.55 1.25 25.58", "Ir 5.21 3.38 25.60", "Ir 7.32 1.26 25.61", "Ir 9.43 3.37 25.61", "Ir 11.55 5.48 25.62", "Ir 7.32 5.49 25.63", "Al 9.41 1.22 27.14", "Al 11.58 3.40 27.14", "Al 5.22 1.27 27.15", "Al 7.31 3.38 27.19", "Al 9.44 5.51 27.19", "Al 13.67 5.51 27.20", "Ir 11.54 1.31 28.49", "Ir 9.48 3.36 28.58", "Ir 5.19 3.41 28.62", "Ir 7.33 5.53 28.63", "Ir 11.55 5.51 28.63", "Ir 7.30 1.28 28.68"]}, "run_times": ["search for the boundary's low forms, on the learned potential NEP89 (in LAMMPS) and the learned potential PET-MAD, 2 runs: 777 to 844 s each on 16 vCPUs (AMD EPYC).", "r²SCAN relaxation of the bulk, in our DFT code (2 atoms): 16 s on 16 vCPUs (AMD EPYC).", "r²SCAN relaxation of one form of the boundary, with single points of it and of the perfect crystal, in our DFT code, 6 runs (62 to 116 atoms): 165 to 509 s each on 16 vCPUs (AMD EPYC).", "r²SCAN single points of the bicrystal and the perfect crystal, in our DFT code, 3 runs (116 atoms): 848 to 1,138 s each on 32 vCPUs (AMD EPYC).", "search for the weakest cut, on the learned potential PET-MAD (116 atoms): 82 s on 16 vCPUs (AMD EPYC).", "r²SCAN relaxation and single point of the cleaved cell, in our DFT code, 2 runs (116 atoms): 865 to 1,226 s each on 32 vCPUs (AMD EPYC).", "PBEsol relaxation of the bulk, in our DFT code (2 atoms): 14 s on 16 vCPUs (AMD EPYC).", "PBEsol single points of the bicrystal and the perfect crystal, in our DFT code (116 atoms): 785 s on 16 vCPUs (AMD EPYC).", "PBEsol single point of the cleaved cell, in our DFT code (116 atoms): 198 s on 32 vCPUs (AMD EPYC).", "RPBE relaxation of the bulk, in our DFT code (2 atoms): 12 s on 16 vCPUs (AMD EPYC).", "RPBE single points of the bicrystal and the perfect crystal, in our DFT code (116 atoms): 1,372 s on 16 vCPUs (Intel Xeon).", "RPBE single point of the cleaved cell, in our DFT code (116 atoms): 377 s on 32 vCPUs (Intel Xeon)."]}